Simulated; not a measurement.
{"material": "perovskite SrTiO₃ with 6 Ba for Sr and 6 Zr for Ti in 8 formula units, with its cations in a quasi-random order, stress-free", "wanted": "its energy against competing phases", "series": ["perovskite SrTiO₃ with n times 1 Ba for Sr and 1 Zr for Ti, with its cations in a quasi-random order, stress-free: the share changes", "perovskite SrTiO₃ with 6 M for Sr and 6 Zr for Ti in 8 formula units, with its cations in a quasi-random order, stress-free: M changes", "perovskite SrTiO₃ with 6 Ba for Sr and 6 M for Ti in 8 formula units, with its cations in a quasi-random order, stress-free: M changes", "perovskite SrTiO₃ with 6 Ba for Sr in 8 formula units, made neutral, with its cations in a quasi-random order, stress-free: what makes it neutral changes", "perovskite ATiO₃ with 6 Ba for A and 6 Zr for Ti in 8 formula units, with its cations in a quasi-random order, stress-free: A changes"], "method": "Plane-wave PAW DFT in VASP 6.6.1 (a patched build, r10), at 0 K and without spin, in a neutral periodic cell, Sr₂Ba₆Ti₂Zr₆O₂₄. It has a cutoff of 600 eV, mostly the GW potentials, a correction for Pulay stress, and 8 k-points, moved a quarter of a step off Γ. Its cations' order is the one in that cell whose pair correlations are nearest to a random alloy's. The learned potential PET-MAD searched for distortions from 34 shaken starts, and PBEsol relaxed its lowest 2 minima and went on from the lowest. As the cell repeats, its remaining Sr and Ti atoms form endless rows of sites under 4 Å apart. Each functional relaxed the atoms and the lattice itself, and went on downhill wherever a vibration at Γ was unstable, alone or with a strain, whose stiffness was taken from the learned potential. So only distortions with this cell's period were tried. Each other phase has its own search and relaxations, in a cell and on a k-mesh of its own. HSE06's energies are for the r²SCAN+rVV10 structures, as PBEsol's on a fine k-mesh plus the hybrid's change from it on a coarse one.", "definitions": "A formula unit is that of the undoped host, SrTiO₃, with its share of any added or missing atoms. Energies have no zero-point or thermal part, and no surfaces. A cell's framework is the bonds of the cations on Ti's sites, up to 1.3 times each one's mean length. The cell counts as its phase while it keeps most of the ideal framework's bonds, gains few others, and keeps roughly its shape, so it may be tilted, distorted, or rebuilt around a dopant. Coordinations are Hoppe's effective ones. Other compounds of these elements, which weren't tried, may lie lower.", "known_errors": ["These energies have no check against measurements for such oxides.", "In four cases, finer k-meshes moved these energies by up to 1.5 meV per formula unit (6% of that difference), and HSE06's by up to 4 meV (1% of that one).", "A doped cell is one arrangement, and not an average over them. So the arrangement, and the cell's shape, can decide the sign of a change, and of a trend with the share.", "The learned potential slightly favours polar forms. Of the first 135 cells that were searched again from another seed, two ended lower, by 1 and 4 meV per formula unit. "], "a_formula_unit_could_split_into": {"perovskite SrTiO₃": 0.25, "perovskite BaZrO₃": 0.75}, "its energy over the compounds into which it could split, in meV per formula unit": {"r²SCAN+rVV10": 121.1, "PBEsol": 98.6, "LDA": 109.3, "HSE06": 112.6, "methods_agree_on_the_sign": "yes"}, "each_phase_in_r²SCAN+rVV10": {"perovskite": {"space_group": "Cm", "a_b_c_A": [4.119, 4.146, 4.119], "volume_per_formula_unit_A3": 70.34, "mean_bond_A_and_coordination": {"Sr": [2.818, 10.6], "Ba": [2.894, 11.1], "Zr": [2.092, 6.0], "Ti": [1.951, 5.1]}, "framework's_bonds": {"ideal": 48, "lost": 0, "new": 0}, "largest_shift_from_an_ideal_site_A": 0.4, "HSE06_gap_eV": 4.35}, "perovskite SrTiO₃": {"space_group": "Cc", "a_b_c_A": [3.899, 3.899, 3.894], "volume_per_formula_unit_A3": 59.2, "mean_bond_A_and_coordination": {"Sr": [2.743, 11.7], "Ti": [1.949, 5.9]}, "framework's_bonds": {"ideal": 24, "lost": 0, "new": 0}, "largest_shift_from_an_ideal_site_A": 0.13, "HSE06_gap_eV": 3.49}, "perovskite BaZrO₃": {"space_group": "I4/mcm", "a_b_c_A": [4.192, 4.197, 4.192], "volume_per_formula_unit_A3": 73.77, "mean_bond_A_and_coordination": {"Ba": [2.96, 11.9], "Zr": [2.098, 6.0]}, "framework's_bonds": {"ideal": 24, "lost": 0, "new": 0}, "largest_shift_from_an_ideal_site_A": 0.1, "HSE06_gap_eV": 4.75}}, "run_times": ["a search with the learned potential PET-MAD, 3 runs (20 to 40 atoms): 70 to 375 s each on 16 vCPUs (AMD EPYC, Intel Xeon).", "PBEsol relaxation in VASP, 3 runs (40 atoms): 283 to 696 s each on 32 vCPUs (AMD EPYC).", "PBEsol forces on displaced atoms in VASP, 8 runs (40 atoms): 1,519 to 2,785 s each on 32 vCPUs (AMD EPYC, Intel Xeon).", "r²SCAN+rVV10 relaxation in VASP (40 atoms): 2,047 s on 32 vCPUs (AMD EPYC).", "PBEsol permittivity and Born charges by perturbation theory in VASP, 2 runs (40 atoms): 2,085 to 4,114 s each on 32 vCPUs (Intel Xeon).", "r²SCAN+rVV10 forces on displaced atoms in VASP, 7 runs (40 atoms): 949 to 1,497 s each on 32 vCPUs (AMD EPYC, Intel Xeon).", "r²SCAN+rVV10 relaxation under constant forces in VASP, 3 runs (40 atoms): 683 to 1,820 s each on 32 vCPUs (AMD EPYC, Intel Xeon).", "r²SCAN+rVV10 levels on a fine mesh in VASP (40 atoms): 1,408 s on 32 vCPUs (AMD EPYC).", "PBEsol relaxation under constant forces in VASP, 2 runs (40 atoms): 339 to 585 s each on 32 vCPUs (AMD EPYC, Intel Xeon).", "PBEsol levels on a fine mesh in VASP, 2 runs (40 atoms): 576 to 651 s each on 32 vCPUs (AMD EPYC, Intel Xeon).", "LDA relaxation in VASP (40 atoms): 413 s on 32 vCPUs (AMD EPYC).", "LDA forces on displaced atoms in VASP, 4 runs (40 atoms): 279 to 1,077 s each on 32 vCPUs (AMD EPYC, Intel Xeon).", "LDA permittivity and Born charges by perturbation theory in VASP (40 atoms): 3,002 s on 32 vCPUs (AMD EPYC).", "LDA relaxation under constant forces in VASP, 2 runs (40 atoms): 280 to 356 s each on 32 vCPUs (AMD EPYC, Intel Xeon).", "LDA levels on a fine mesh in VASP (40 atoms): 442 s on 32 vCPUs (Intel Xeon).", "HSE06 single point in VASP, 3 runs (20 to 40 atoms): 317 to 983 s each on 32 vCPUs (AMD EPYC).", "dielectric-dependent hybrid single point in VASP (40 atoms): 952 s on 32 vCPUs (AMD EPYC).", "PBEsol relaxation in VASP, 6 runs (20 atoms): 125 to 1,376 s each on 16 vCPUs (AMD EPYC, Intel Xeon).", "PBEsol forces on displaced atoms in VASP, 3 runs (20 atoms): 1,087 to 1,289 s each on 16 vCPUs (AMD EPYC).", "r²SCAN+rVV10 relaxation in VASP, 4 runs (20 atoms): 293 to 1,271 s each on 16 vCPUs (AMD EPYC, Intel Xeon).", "PBEsol permittivity and Born charges by perturbation theory in VASP, 2 runs (20 atoms): 784 to 1,308 s each on 16 vCPUs (AMD EPYC).", "r²SCAN+rVV10 forces on displaced atoms in VASP, 5 runs (20 atoms): 593 to 1,099 s each on 16 vCPUs (AMD EPYC).", "LDA relaxation in VASP, 2 runs (20 atoms): 296 to 856 s each on 16 vCPUs (AMD EPYC).", "LDA forces on displaced atoms in VASP, 3 runs (20 atoms): 135 to 508 s each on 16 vCPUs (AMD EPYC).", "PBEsol levels on a fine mesh in VASP, 2 runs (20 atoms): 147 to 176 s each on 16 vCPUs (AMD EPYC, Intel Xeon)."]}